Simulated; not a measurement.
{"title": "O dissolved in Co, between its sites and at its vacancies", "series": ["Light impurities in Co, at vacancies", "Light impurities in Co, between the sites", "O in elemental metals, at vacancies", "O in elemental metals, between the sites"], "method": "Plane-wave PAW DFT in VASP 6.6.1, in a neutral periodic cell of the ideal crystal, of fixed size, with no spin–orbit coupling. The crystal is treated as wholly ferromagnetic, even above its Curie point, and RPBE leads since r²SCAN overstates such metals' magnetism. No other magnetic order was tried. The learned potentials PET-MAD-S 1.6 and PET-OMAD-S 1.0 proposed structures and shaped the optimiser's steps, and give none of the values. RPBE relaxed them with quicker settings: a coarse 3×3×2 k-mesh, a smearing of 0.2 eV, a cutoff of 400 eV, and softer PAW datasets, some with fewer semicore shells. Those also gave the guest's force constants, by central differences with the host held still. Its final energies are single points at 500 eV, with the recommended or harder datasets, on a 6×6×5 mesh in the coarse mesh's density (Harris's energy), extrapolated from a smearing of 0.1 eV to none. For those each structure was given any symmetry that it had within 0.1 Å, and stretched to those datasets' lattice, which was relaxed at 800 eV. r²SCAN and PBEsol gave single points at those structures on the coarse mesh, stretched to each one's own lattice, and take RPBE's correction for the mesh and its force constants. Each relaxed its own gases and elements.", "search": "Each potential relaxed the guest from starts all over the crystal and within 2.8 Å of each vacancy, and shook the lowest forms. RPBE screened the unlike low ones by single points, and relaxed the likeliest. A lower form can be missed, and the guest meets no other defect or guest. Twenty random cases were searched again, harder and from another seed but with the same potentials. They gave no lower interstitial, and one trap that was 0.04 eV lower. ", "definitions": "A solution energy is that of putting one guest atom in the crystal, in the lowest form found, and is positive where that costs energy. It's static unless it has the zero-point energies, of the guest and the gas alone. At a vacancy the guest may take the empty site or lie beside it, and the removed atom joins the host. A binding energy is that gained when an interstitial guest meets a vacancy that is already there. A solubility is the guests per host atom in equilibrium with 1 bar of each named gas, for an ideal gas and guests that don't meet. Above about −2 it only says how far the guest's activity must fall for the solution to be dilute, and any compound that the guest forms with the host would cap it. Values at a temperature count the guest's own harmonic vibrations and its equivalent places, but not the host's vibrations, expansion, melting or changes of phase, which can be worth a decade or two. A relaxation volume is the defect's swelling of the crystal at a fixed shape: the rise in the cell's pressure times its volume, over the bulk modulus for an even scaling of the perfect crystal. A free crystal's can differ much where the crystal is anisotropic or its atoms shift under pressure, and a small one even in sign. The strain energy is roughly what the even swelling would release, and hasn't been taken off.", "known_errors": "The main method was set against measurements of B, C, N or O in metals, few of which are the metals of chips: 4 heats of solution were off by 35% on average (0.32 eV, at worst 0.76, and 1 too high), and their changes between hosts by 29%, with the right sign in 3 of the 3 large ones; 3 heats of solution under −2 eV were off by 3% on average (0.18 eV, at worst 0.25, and 2 too high), and their changes between hosts by 15%, with the right sign in 2 of the 2 large ones; 3 solubilities were off by 1.6 decades on average (at worst 1.6, and 1 too high). That missed our marks for the heats of solution. Any other quantity here is unchecked. In tests, a still finer mesh moved solution and binding energies by up to 0.07 eV (6%) in eight cases, harder datasets at 600 eV by up to 0.04 eV (1%) in six, and a self-consistent density moved five solution energies by up to 0.03 eV (1%). Seventeen metals' vacancies were within 3% of a second program's. The fine mesh's own correction can be 0.6 eV (20 to 60%), so the other methods, which borrow it, aren't wholly independent. The cell's size wasn't tested. Relaxation volumes come from the coarse mesh, and were up to 12% off for five interstitials, and probably about 20% for copper's vacancy, though one doubtful test gave 50%.", "host": {"name": "Co", "structure": "hexagonal close-packed", "space_group": "P6_3/mmc (194)", "RPBE lattice constants, Å": [2.516, 2.516, 4.067], "RPBE bulk modulus, under a uniform stretch with no relaxation, GPa": 189, "supercell": "96 sites, about 10 Å or more from their images", "moment, μB per atom": {"RPBE": 1.67, "r²SCAN": 1.8, "PBEsol": 1.56}}, "forms": {"as an interstitial": {"solution energy, eV": {"from O₂ gas": {"static": {"RPBE": 0.27, "r²SCAN": -0.34, "PBEsol": -0.12}, "with zero-point energies": {"RPBE": 0.3, "r²SCAN": -0.31, "PBEsol": -0.09}}, "from H₂O, leaving H₂": {"static": {"RPBE": 2.63, "r²SCAN": 2.15, "PBEsol": 2.52}, "with zero-point energies": {"RPBE": 2.42, "r²SCAN": 1.92, "PBEsol": 2.3}}}, "agreement": "RPBE, r²SCAN and PBEsol put the static solution energy from O₂ gas from -0.34 to 0.27 eV, a spread of 226% of RPBE's value, and differ on its sign.", "log₁₀ of the solubility in this form": {"under O₂": {"100 °C": {"RPBE": -8.6, "r²SCAN": -0.3, "PBEsol": -3.3}, "400 °C": {"RPBE": -6.9, "r²SCAN": -2.3, "PBEsol": -3.9}, "800 °C": {"RPBE": -6.0, "r²SCAN": -3.1, "PBEsol": -4.2}}, "under H₂O and H₂": {"100 °C": {"RPBE": -35.4, "r²SCAN": -28.6, "PBEsol": -33.7}, "400 °C": {"RPBE": -20.5, "r²SCAN": -16.8, "PBEsol": -19.6}, "800 °C": {"RPBE": -13.5, "r²SCAN": -11.2, "PBEsol": -12.9}}}, "RPBE's lowest form": {"form": "The guest lies 1.77 Å from the nearest site, which is one of Co.", "guest's nearest atoms' distances, Å": {"Co": [1.93, 1.93, 1.93, 1.93, 1.93, 1.93]}, "guest's Bader charge, e": -1.1, "guest's Bader volume, Å³": 7.5, "guest's moment, μB": 0.17, "change in the cell's moment, μB": 0.1, "quanta of the guest's vibrations, meV": [54, 56, 56], "relaxation volume, Å³": 10.1, "strain energy of the fixed cell, eV": 0.06, "atoms around the guest (x y z from it, Å)": "Co 0.00 1.59 -1.09; Co -1.37 -0.79 -1.09; Co 1.37 -0.79 -1.09; Co -1.37 0.79 1.10; Co 1.37 0.79 1.10; Co 0.00 -1.59 1.10; Co -2.55 1.47 -1.04; Co 2.55 1.47 -1.04; Co 0.00 -2.95 -1.04; Co 0.00 2.95 1.04; Co 2.55 -1.47 1.04; Co -2.55 -1.47 1.04; Co 0.00 1.46 3.07; Co -1.27 -0.73 3.07; Co 1.27 -0.73 3.07; Co -1.27 0.73 -3.07; Co 1.27 0.73 -3.07; Co 0.00 -1.46 -3.07"}}, "at a vacancy": {"lone vacancy's formation energy, eV": {"RPBE": 1.8, "r²SCAN": 1.81, "PBEsol": 2.15}, "solution energy, with the making of the vacancy, eV": {"from O₂ gas": {"static": {"RPBE": 1.0, "r²SCAN": 0.36, "PBEsol": 0.84}, "with zero-point energies": {"RPBE": 1.02, "r²SCAN": 0.39, "PBEsol": 0.87}}, "from H₂O, leaving H₂": {"static": {"RPBE": 3.36, "r²SCAN": 2.85, "PBEsol": 3.48}, "with zero-point energies": {"RPBE": 3.14, "r²SCAN": 2.62, "PBEsol": 3.25}}}, "binding energy, eV": {"static": {"RPBE": 1.07, "r²SCAN": 1.1, "PBEsol": 1.19}, "with zero-point energies": {"RPBE": 1.08, "r²SCAN": 1.11, "PBEsol": 1.2}}, "agreement": "RPBE, r²SCAN and PBEsol put the static binding energy from 1.07 to 1.19 eV, a spread of 11% of RPBE's value.", "log₁₀ of the vacancies per host atom that would trap half of the guests": {"100 °C": {"RPBE": -15.5, "r²SCAN": -15.9, "PBEsol": -17.1}, "400 °C": {"RPBE": -9.0, "r²SCAN": -9.3, "PBEsol": -9.9}, "800 °C": {"RPBE": -6.0, "r²SCAN": -6.2, "PBEsol": -6.6}}, "log₁₀ of the solubility in this form, with vacancies in equilibrium": {"under O₂": {"100 °C": {"RPBE": -17.4, "r²SCAN": -8.8, "PBEsol": -15.3}, "400 °C": {"RPBE": -11.3, "r²SCAN": -6.5, "PBEsol": -10.1}, "800 °C": {"RPBE": -8.4, "r²SCAN": -5.4, "PBEsol": -7.7}}, "under H₂O and H₂": {"100 °C": {"RPBE": -44.2, "r²SCAN": -37.1, "PBEsol": -45.7}, "400 °C": {"RPBE": -25.0, "r²SCAN": -21.1, "PBEsol": -25.8}, "800 °C": {"RPBE": -15.9, "r²SCAN": -13.5, "PBEsol": -16.4}}}, "in RPBE": {"form": "The guest lies 1.49 Å from the nearest site, which is one of Co. Site with no atom of its own within 0.7 Å: Co (1.5 Å from the guest).", "guest's nearest atoms' distances, Å": {"Co": [1.9, 1.9, 1.92, 1.92, 2.07]}, "guest's Bader charge, e": -1.02, "guest's Bader volume, Å³": 9.0, "guest's moment, μB": 0.19, "change in the cell's moment, μB": -0.9, "quanta of the guest's vibrations, meV": [30, 57, 58], "relaxation volume, Å³": 4.0, "strain energy of the fixed cell, eV": 0.01, "atoms around the guest (x y z from it, Å)": "Co 1.34 0.54 -1.23; Co -1.34 0.54 -1.23; Co 1.34 -1.00 0.93; Co -1.34 -1.00 0.93; Co 0.00 -1.71 -1.16; Co 0.00 2.71 -1.18; Co 2.56 1.23 0.88; Co -2.56 1.23 0.88; Co 1.25 0.51 2.91; Co -1.25 0.51 2.91; Co 2.54 -1.70 -1.18; Co -2.54 -1.70 -1.18; Co 0.00 -3.17 0.88; Co 0.00 -1.70 2.91; Co 0.00 1.23 -3.22"}}}, "run_times": ["a perfect crystal, relaxed in r²SCAN in VASP, 2 runs (2 atoms): 189 to 415 s each on 32 vCPUs (AMD EPYC).", "a perfect crystal, relaxed in PBEsol in VASP, 2 runs (2 atoms): 140 to 154 s each on 32 vCPUs (AMD EPYC).", "a perfect crystal, relaxed in RPBE in VASP, 3 runs (2 atoms): 172 to 282 s each on 32 vCPUs (AMD EPYC).", "a reference gas, relaxed in r²SCAN in VASP, with its vibrations, 3 runs (2 to 3 atoms): 197 to 478 s each on 16 vCPUs (AMD EPYC).", "a reference gas, relaxed in PBEsol in VASP, with its vibrations, 3 runs (2 to 3 atoms): 195 to 297 s each on 16 vCPUs (AMD EPYC, Intel Xeon).", "a reference gas, relaxed in RPBE in VASP, with its vibrations, 3 runs (2 to 3 atoms): 90 to 297 s each on 16 vCPUs (AMD EPYC, Intel Xeon).", "single points in RPBE in VASP, with Bader charges by critic2, and RPBE's levels on the fine mesh, 6 runs (95 to 97 atoms): 4,915 to 8,816 s each on 32 vCPUs (AMD EPYC, Intel Xeon).", "a r²SCAN single point in VASP, on the coarse mesh, 6 runs (95 to 97 atoms): 3,938 to 9,113 s each on 16 vCPUs (AMD EPYC, Intel Xeon).", "a PBEsol single point in VASP, on the coarse mesh, 6 runs (95 to 97 atoms): 2,906 to 4,338 s each on 16 vCPUs (AMD EPYC, Intel Xeon).", "a search for forms and paths with the learned potential PET-MAD-S 1.6, which only proposes structures (97 atoms): 809 s on 8 vCPUs (AMD EPYC).", "a search for forms and paths with the learned potential PET-OMAD-S 1.0, which only proposes structures (97 atoms): 631 s on 8 vCPUs (AMD EPYC).", "the choice of the next runs, with any further paths from the learned potential PET-MAD-S 1.6, 4 runs: 2 to 333 s each on 4 vCPUs (AMD EPYC).", "a RPBE single point in VASP, to screen a proposed structure, 10 runs (96 to 97 atoms): 1,645 to 3,022 s each on 16 vCPUs (AMD EPYC, Intel Xeon).", "a RPBE relaxation in VASP, with the guest's force constants, 4 runs (96 to 97 atoms): 6,661 to 7,461 s each on 32 vCPUs (AMD EPYC).", "a RPBE search for a saddle in VASP, with the guest's force constants and a descent to its ends, 2 runs (97 atoms): 17,849 to 23,084 s each on 32 vCPUs (AMD EPYC).", "a search for single sites' forms with the learned potential PET-MAD-S 1.6, which only proposes structures (95 atoms): 180 s on 4 vCPUs (AMD EPYC).", "a search for single sites' forms with the learned potential PET-OMat-S 1.0, which only proposes structures (95 atoms): 127 s on 4 vCPUs (AMD EPYC).", "a RPBE relaxation in VASP (95 atoms): 3,149 s on 32 vCPUs (AMD EPYC).", "a search for the guest's forms at a vacancy with the learned potential PET-MAD-S 1.6, which only proposes structures (96 atoms): 248 s on 8 vCPUs (AMD EPYC).", "a search for the guest's forms at a vacancy with the learned potential PET-OMAD-S 1.0, which only proposes structures (96 atoms): 153 s on 8 vCPUs (AMD EPYC)."]}